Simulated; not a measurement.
{"material": "epitaxial CaF₂ on Si(111)", "what": "A dielectric film's permittivity, and the inverse capacitance of its ideal interface, calculated in r²SCAN+rVV10", "check_against_measurements": "Neither the interface capacitance nor the permittivity was checked against measurements on such a channel. On six capacitors the same method's interface capacitance failed its check, doing worse than guessing. So it is only this model interface's, and shouldn't be taken for a real device's.", "starting_cell": "A slab has 20 Å of the channel, at r²SCAN's lattice from VASP, under 13 Å of the insulator, in a cell of 51 Å² with vacuum on both sides. Hydrogen closes the channel's back, and one of its deep planes is held. The film's crystal is of the Fm-3m type, strained in the plane by +0.2%. The film lacks its first layer of F, so that the metal meets the channel and fills its cut bonds. It was started on three sites, in two stackings each. r²SCAN in our DFT code (PAW, 500 eV) relaxed 6 slabs, to 0.04 eV/Å. The lowest sound one is kept. Its first metal atoms lie on the T4 sites, and it is turned by 180° against the channel (type B). In r²SCAN the next arrangement is 0.14 eV a cell higher. The runs that made it aren't among those below.", "relaxation": "r²SCAN+rVV10 in our DFT code relaxed that cell again, to 0.01 eV/Å, on r²SCAN's lattice, at which it leaves the channel in slight tension (about 0.6% in Ge), with no spin and with only its lowest 3 Å held. No atom moved more than 0.20 Å. It wasn't searched for unstable modes.", "warnings": ["The channel is only about 2 to 3 nm thick, so it is a quantum well and not a wafer's inversion layer. The inverse capacitance includes the carriers' depth in it, and so depends on its thickness, on their sign and density, and on whether the interface holds them. In many such cells they spread through the whole well.", "The k-mesh is too coarse to resolve the subbands away from Γ, or any other valleys, and there is no spin–orbit coupling. Neither effect was tested."], "definitions": "The permittivity is along the film's normal. For a film of thickness t, 1/C per area is t/(ε ε₀) plus this one interface's inverse capacitance, and a capacitor's other interface adds its own. t counts from an arbitrary plane between the two sides, at the height 28.75 Å in the structure below, and each Å by which that plane is moved into the film adds 11.29/ε m²/F. A negative value only means that the film acts thinner than t. The added oxide thickness is the same quantity in Å of SiO₂. The channel's quantum capacitance is left out, and is a further term in series, which can be far larger.", "with_relaxed_ions": {"method": "r²SCAN+rVV10, on 4×4 k-points with 0.026 eV of Fermi–Dirac smearing. A charged sheet over the film draws in 3×10¹² holes per cm², and the values come from a straight line through the potential's change in the film. The ions relax in its field, at 0 K, with the film free along its normal and in shear but clamped in its plane. Constant forces cancel those that the first relaxation left.", "program": "Our DFT code (PAW, 500 eV)", "known_error": "The inverse capacitance depends on the model by several m²/F. Two of CaF₂ on Si(111), with 20 and 30 Å of Si, differ by 3.2. Four of SiO₂ on Si(001), with different bonding, were nearly 5 apart in a trial, which missed our bar of 2.9. The permittivity's error is unknown here. In thicker, unstrained crystalline films on metals it was a median of 4% from measurements, but four of five above 30 were 18 to 110% too high.", "errors_from_the_lines_bend_and_any_leak_alone": {"permittivity": 0.06, "inverse_capacitance_m2_per_F": 0.1}, "static_permittivity": 6.86, "inverse_interface_capacitance_m2_per_F": 5.8, "added_oxide_thickness_A": 2.0}, "with_frozen_ions": {"method": "r²SCAN+rVV10, on 4×4 k-points with 0.026 eV of Fermi–Dirac smearing. A charged sheet over the film draws in 3×10¹² holes per cm², and the values come from a straight line through the potential's change in the film. The ions are frozen.", "program": "Our DFT code (PAW, 500 eV)", "known_error": "The inverse capacitance depends on the model by several m²/F. Two of CaF₂ on Si(111), with 20 and 30 Å of Si, differ by 3.2. Four of SiO₂ on Si(001), with different bonding, were nearly 5 apart in a trial, which missed our bar of 2.9. The permittivity's error is unknown here. In thicker, unstrained crystalline films on metals it was 5% too high on average.", "errors_from_the_lines_bend_and_any_leak_alone": {"permittivity": 0.01, "inverse_capacitance_m2_per_F": 0.2}, "electronic_permittivity": 2.21, "inverse_interface_capacitance_m2_per_F": 2.7, "added_oxide_thickness_A": 0.9}, "structure": {"about": "As relaxed above.", "cell_in_the_plane_A": [[7.693, 0.0], [3.847, 6.662]], "symbols": "Si Si Si Si Si Si Si Si Si Si Si Si Si Si Si Si Si Si Si Si Si Si Si Si Si Si Si Si Si Si Si Si Si Si Si Si Si Si Si Si Si Si Si Si Si Si Si Si Si Si Si Si Si Si Si Si H H H H F F F F Ca Ca Ca Ca F F F F F F F F Ca Ca Ca Ca F F F F F F F F Ca Ca Ca Ca F F F F F F F F Ca Ca Ca Ca F F F F F F F F Ca Ca Ca Ca", "positions_A": "1.91 3.32 27.65; 5.76 3.32 27.65; 3.84 -0.01 27.65; -0.01 -0.01 27.65; 5.76 5.54 26.76; 9.61 5.54 26.76; 7.68 2.21 26.76; 3.84 2.21 26.76; 5.76 5.54 24.41; 9.61 5.54 24.41; 7.68 2.21 24.41; 3.84 2.21 24.41; 1.91 1.10 23.64; 3.84 4.43 23.64; 5.76 1.10 23.64; 7.68 4.43 23.64; 1.91 1.10 21.28; 3.84 4.43 21.28; 5.76 1.10 21.28; 7.68 4.43 21.28; 1.91 3.32 20.50; 5.76 3.32 20.50; 3.84 -0.01 20.50; -0.01 -0.01 20.50; 1.91 3.32 18.14; 5.76 3.32 18.14; 3.84 -0.01 18.14; -0.01 -0.01 18.14; 5.76 5.54 17.36; 9.60 5.54 17.36; 7.68 2.21 17.36; 3.84 2.21 17.36; 5.76 5.54 15.01; 9.60 5.54 15.01; 7.68 2.21 15.01; 3.83 2.21 15.01; 1.91 1.10 14.22; 3.83 4.43 14.22; 5.76 1.10 14.22; 7.68 4.43 14.22; 1.91 1.10 11.87; 3.83 4.43 11.87; 5.76 1.10 11.87; 7.68 4.43 11.87; 1.91 3.32 11.09; 5.76 3.32 11.09; 3.83 -0.01 11.09; -0.01 -0.01 11.09; 1.91 3.32 8.74; 5.76 3.32 8.74; 3.83 -0.01 8.74; -0.01 -0.01 8.74; 5.76 5.54 7.97; 9.60 5.54 7.97; 7.68 2.21 7.97; 3.83 2.21 7.97; 5.75 5.54 6.48; 9.60 5.54 6.48; 7.68 2.21 6.48; 3.83 2.21 6.48; 5.76 3.32 43.09; 3.84 -0.01 43.09; 1.91 3.32 43.09; -0.01 -0.01 43.09; 7.68 4.43 42.30; 5.76 1.10 42.30; 3.84 4.43 42.30; 1.91 1.10 42.30; 9.61 5.54 41.52; 7.68 2.21 41.52; 5.76 5.54 41.52; 3.84 2.21 41.52; 7.68 4.43 39.97; 5.76 1.10 39.97; 3.84 4.43 39.97; 1.91 1.10 39.97; 9.61 5.54 39.19; 7.68 2.21 39.19; 5.76 5.54 39.19; 3.84 2.21 39.19; 5.76 3.32 38.42; 3.84 -0.01 38.42; 1.91 3.32 38.42; -0.01 -0.01 38.42; 9.61 5.54 36.85; 7.68 2.21 36.85; 5.76 5.54 36.85; 3.84 2.21 36.85; 5.76 3.32 36.08; 3.84 -0.01 36.08; 1.91 3.32 36.08; -0.01 -0.01 36.08; 7.68 4.43 35.30; 5.76 1.10 35.30; 3.84 4.43 35.30; 1.91 1.10 35.30; 5.76 3.32 33.74; 3.84 -0.01 33.74; 1.91 3.32 33.74; -0.01 -0.01 33.74; 7.68 4.43 32.96; 5.76 1.10 32.96; 3.84 4.43 32.96; 1.91 1.10 32.96; 9.61 5.54 32.19; 7.68 2.21 32.19; 5.76 5.54 32.19; 3.84 2.21 32.19; 7.68 4.43 30.62; 5.76 1.10 30.62; 3.84 4.43 30.62; 1.91 1.10 30.62; 9.61 5.54 29.84; 7.68 2.21 29.84; 5.76 5.54 29.84; 3.84 2.21 29.84"}, "run_times": ["r²SCAN+rVV10 relaxation of the stack in our DFT code (116 atoms): 247 s on 16 vCPUs (AMD EPYC).", "r²SCAN+rVV10 gating of the stack with frozen ions in our DFT code (116 atoms): 520 s on 16 vCPUs (AMD EPYC).", "r²SCAN+rVV10 gating of the stack with relaxed ions in our DFT code (116 atoms): 638 s on 32 vCPUs (AMD EPYC)."]}